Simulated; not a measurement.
{"formula": "Ba4PtCu3", "space_group": "Pmm2", "property": "plasma frequency and Fermi velocity", "method": {"name": "r²SCAN", "program": "The DFT code and BoltzTraP2 26.3.1", "known_error": "In our tests on 28 metals, its plasma frequencies missed the measured ones by 13% in the median and were mostly too high, most of all in the magnets Fe and FeSn, at 1.7 and 2.6 times the measured."}, "notes": ["BoltzTraP2 interpolated the bands from 968 irreducible k-points. The sums over the Fermi surface are at 300 K, without spin–orbit coupling. The plasma frequency is Drude's, unscreened. All electrons are taken to have one mean free path λ, which isn't calculated. Correlations that make electrons heavier are left out."], "structure": {"cell": {"a": 4.553, "b": 4.526, "c": 12.408}, "sites": [["Ba", "1a", 0, 0, 0], ["Ba", "1b", 0, 0.5, 0.2818], ["Ba", "1c", 0.5, 0, 0.5249], ["Ba", "1d", 0.5, 0.5, 0.7891], ["Pt", "1a", 0, 0, 0.7141], ["Cu", "1b", 0, 0.5, 0.6054], ["Cu", "1c", 0.5, 0, 0.1868], ["Cu", "1d", 0.5, 0.5, 0.0957]], "relaxed_in": "r²SCAN", "starting_structure": "a guess, made by putting other elements into a known structure and scaling its cell"}, "values": {"plasma_frequency_eV": 3.09, "rms_fermi_velocity_1e5_m_per_s": 3.93, "resistivity_times_mean_free_path_1e-16_ohm_m2": 22.5, "lowest_plasma_frequency_eV": 2.08, "highest_plasma_frequency_eV": 3.8, "resistivity_times_mean_free_path_along_best_axis_1e-16_ohm_m2": 16.9, "resistivity_times_mean_free_path_along_worst_axis_1e-16_ohm_m2": 39.5}, "ground_state": {"method": "r²SCAN", "program": "dft", "energy_above_hull_meV_per_atom": 82, "magnetic_order": "none"}, "notes_on_the_results": {"notes": ["The plasma frequency is 3.80 eV along b, 3.14 along a and 2.08 along c, with a root mean square of 3.09. On their own k-mesh, these sums have 0.76 states per eV and atom at the Fermi level.", "The resistivity times λ is 16.9 × 10⁻¹⁶ Ω m² along b, 20.5 along a and 39.5 along c, with a harmonic mean of 22.5."]}, "run_times": {"this_property": ["r²SCAN single point with band energies (8 atoms, 196 k-points, bands at 64 k-points): 33 s on 4 vCPUs (Intel Xeon).", "r²SCAN single point with band energies, 6 runs (8 atoms, 196 k-points): from 15 s (bands at 150 k-points) to 51 s (bands at 968 k-points) on 16 vCPUs (AMD EPYC), summing to 2.7 min.", "BoltzTraP2, band interpolation and Boltzmann transport, 4 runs (8 atoms, 4 bands): from 3 s (384 irreducible k-points) to 7 s (968 irreducible k-points) on 4 vCPUs (Intel Xeon), summing to 18 s.", "Together these used 47 vCPU-minutes."]}}